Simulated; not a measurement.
{"formula": "Rb2PtO2", "space_group": "I4/mmm", "property": "magnetic ordering temperature, exchange couplings and magnons", "method": {"name": "r²SCAN fit to collinear orders' energies, with a classical Monte Carlo", "program": "The DFT code and UppASD 6.0.2", "known_error": "On insulators in our tests, it came within a quarter of the measured ordering temperature for 8 of 17, and was mostly too high."}, "notes": ["The couplings are from the energies of collinear orders, with the relaxed crystal held. 14 runs were made, in cells of up to 20 atoms. The k-meshes have 24 to 36 points.", "The Curie–Weiss temperature is much rougher than an ordering temperature, and can have the wrong sign where couplings compete.", "A coupling's neighbours are the number of such pairs that an atom of its first site has, on average.", "With the same couplings, quantum spins S would have mean-field and Curie–Weiss temperatures (S + 1)/S times as large as these classical ones.", "The values leave out spin–orbit coupling.", "The remaining notes are on the crystal's structure and ground state.", "With spin–orbit coupling a gap in r²SCAN is usually too narrow, so it needn't be nearer the real one than the gap without.", "The magnetic orders were compared without spin–orbit coupling, which is strong on Pt, and can change which is lowest.", "r²SCAN can choose the wrong magnetic order, or give one to a crystal that really has none."], "caution": "Some of these results are doubtful; see the notes after them.", "values": {"neel_temperature_K": 2.4, "mean_field_temperature_K": 9.2, "curie_weiss_temperature_K": -22, "model_keeps_the_order": true, "magnon_bandwidth_meV": 2.8, "fastest_magnon_speed_km_per_s": 1.2, "mean_spins_with_what_they_induce_μB": {"Pt": 2.0}, "chief_couplings": [{"pair": "Pt–Pt", "distance_Å": 4.24, "neighbours": 4, "spins": "opposed", "J_meV": -0.88}, {"pair": "Pt–Pt", "distance_Å": 5.99, "neighbours": 4, "spins": "parallel", "J_meV": -0.27}, {"pair": "Pt–Pt", "distance_Å": 7.33, "neighbours": 8, "spins": "half opposed", "J_meV": -0.12}, {"pair": "Pt–Pt", "distance_Å": 8.47, "neighbours": 4, "spins": "parallel", "J_meV": -0.01}]}, "structure": {"cell": {"a": 4.237, "c": 13.377}, "sites": [["Rb", "4e", 0, 0, 0.3517], ["Pt", "2a", 0, 0, 0], ["O", "4e", 0, 0, 0.1379]], "relaxed_in": "r²SCAN", "starting_structure": "a guess, made by putting other elements into another crystal's structure, and relaxing or resizing it with learned potentials"}, "ground_state": {"method": "r²SCAN", "program": "dft", "energy_above_hull_meV_per_atom": 0, "magnetic_order": "antiferromagnetic"}, "notes_on_the_results": {"notes": ["They are fitted to E = −Σ J e·e over pairs of unit vectors, so a positive J favours parallel spins. There are 4 couplings, out to 8.5 Å, which take in those of longer bonds. The fit misses the energies by 0.00 meV per spin, where those energies span 4.0 meV per spin.", "All of one atom's couplings add up to: Pt +2.39 meV. In such a sum each counts as positive where it favours this order. In the model, parallel spins lie 4.0 meV per spin above this order, with the structure held.", "In the model this order is stable against every small turn, so no spiral, canting or other order lies lower.", "In one direction its order has next to no stiffness, since its layers or chains are hardly coupled or since couplings cancel, and a lone layer or chain of such spins never quite orders. So the Monte Carlo's figure is only an estimate: the temperature at which the order spreads across the finite sample that was simulated, or across one of its layers. Whether and where the real crystal orders would depend on its anisotropy and on quantum fluctuations, which are left out. Couplings that oppose this order cancel 40% of those that favour it. The Monte Carlo's figure is sensitive to errors in that share.", "The magnons are from linear spin-wave theory without anisotropy. The long waves' speed in the slowest direction couldn't be settled.", "The remaining notes are on the crystal's structure and ground state.", "Learned potentials relaxed some other structures of this formula and put them higher, and DFT didn't calculate them, so one may still be lower.", "Without a U, the gap in r²SCAN of a compound with moments on an open d shell can be several times too narrow."]}, "run_times": {"this_property": ["r²SCAN single point, 14 runs (spin-polarised): from 9 s (10 atoms, 36 k-points) to 27 s (20 atoms, 24 k-points) on 4 vCPUs (Intel Xeon), summing to 4.0 min.", "UppASD, classical Heisenberg Monte Carlo temperature scan with the model's ground state and spin waves (2 spins and 20 couplings per cell, supercells of some thousands of spins): 21 s on 16 vCPUs (Intel Xeon).", "Together these used 22 vCPU-minutes."]}}